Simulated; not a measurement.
{"formula": "Ba3Lu2IrO9", "space_group": "P-3m1", "property": "magnetic ground state among collinear orders", "method": {"name": "r²SCAN", "program": "dft", "known_error": "On insulators without a U in our tests, it told rightly whether a magnet has a net moment or is an antiferromagnet in 124 of 135, missed measured ordered moments by 0.4 μB on average, and gave an order to 9 of 22 that really have none. Its competing phases and elements may have used any of our builds. Put on one zero, their energies agreed within 0.13 meV per atom in nine of ten, but about one magnetic run in fifty ended in another state."}, "notes": ["The moments are spins alone, and a site's is that within a sphere whose radius is about 0.4 of its atom's shortest bond. That holds only a third to three quarters of a 4d or 5d ion's spin.", "A label such as O2 counts that element's sites, in the structure's order.", "The values with spin–orbit coupling rest on a further run, with no atom moved and the spins started along c. All the others leave it out.", "With spin–orbit coupling a gap in r²SCAN is usually too narrow, so it needn't be nearer the real one than the gap without.", "The magnetic orders were compared without spin–orbit coupling, which is strong on Ir, and can change which is lowest."], "caution": "Some of these results are doubtful; see the notes after them.", "values": {"magnetic_order": "antiferromagnetic", "kind_of_order_is_decided_in_this_method": true, "net_moment_μB_per_formula_unit": 0.0, "site_moments_μB": {"Ir": [1.14, -1.14], "O2": [0.17, -0.17]}, "with_spin_orbit": {"sizes_of_spin_moments_μB": {"Ir": 1.07, "O": {"from": 0.0, "to": 0.16}}}, "without_it_on_the_same_k_points": {"sizes_of_spin_moments_μB": {"Ir": 1.14, "O": {"from": 0.0, "to": 0.17}}}, "list_of_orders": [{"order": "the ground state's order (spins opposed in 2/3 of the Ir–Ir pairs at 5.95 Å and none at 7.26 Å)", "energy_meV_per_magnetic_atom": -28}, {"order": "spins opposed in 2/3 of the Ir–Ir pairs at 5.95 Å and all at 7.26 Å", "energy_meV_per_magnetic_atom": -27}, {"order": "spins opposed in none of the Ir–Ir pairs at 5.95 Å and all at 7.26 Å", "energy_meV_per_magnetic_atom": -3.6}, {"order": "parallel spins", "energy_meV_per_magnetic_atom": 0}]}, "structure": {"cell": {"a": 5.952, "c": 7.264}, "sites": [["Ba", "1a", 0, 0, 0], ["Ba", "2d", "1/3", "2/3", 0.3217], ["Lu", "2d", "1/3", "2/3", 0.8326], ["Ir", "1b", 0, 0, 0.5], ["O", "3e", 0.5, 0, 0], ["O", "6i", 0.1545, 0.8455, 0.6517]], "relaxed_in": "r²SCAN", "starting_structure": "a guess, made by putting other elements into another crystal's structure, and relaxing or resizing it with learned potentials"}, "ground_state": {"method": "r²SCAN", "program": "dft", "energy_above_hull_meV_per_atom": 0}, "notes_on_the_results": {"notes": ["By their coarse meshes of k-points, the list's energies can be several meV off.", "Spins are opposed in 2/3 of the Ir–Ir pairs at 5.95 Å and in none at 7.26 Å. The spins form alternating (100) layers, 5.2 Å apart.", "This is the lowest state found from five collinear starts. The list's distances and energies, per Ir, are from rougher runs with fewer k-points, on the structure relaxed from parallel spins. With the full k-points, and relaxed only where that promised a gain, this state lies 28 meV per Ir below parallel spins. Relaxing this order promised next to no gain, so its structure is the one to which the parallel start relaxed. The list leaves out the state without moments, which lies at +601.", "The ground state's band edges weren't searched for again with spin–orbit coupling, so its gap with that may be too wide.", "Without a U, the gap in r²SCAN of a compound with moments on an open d shell can be several times too narrow."]}}